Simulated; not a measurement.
{"formula": "Ca5InSi2", "space_group": "I4/mcm", "property": "orbital make-up of the electronic states", "method": {"name": "r²SCAN, with Löwdin's projections of the states", "program": "our DFT code", "known_error": "In our tests on 61 crystals, our DFT code and VASP agreed within 0.05 eV on a centre and 1 point on a share nine times in ten, but another choice of orbitals often changes a share by 10 to 60% of itself, and typically moves a centre by 0.1 eV, or by 0.3 for an early metal's d and 0.7 for a metal's p."}, "notes": ["Our DFT code projects the states on free atoms' orbitals, made orthogonal by Löwdin's method, and our own script averages over energy, so counts and shares are approximate."], "caution": "The crystal's structure or ground state is in some doubt; see the notes after the results.", "structure": {"cell": {"a": 7.789, "c": 15.277}, "sites": [["Ca", "4c", 0, 0, 0], ["Ca", "16l", 0.1771, 0.6771, 0.1355], ["In", "4a", 0, 0, 0.25], ["Si", "8h", 0.3895, 0.8895, 0]], "relaxed_in": "r²SCAN", "starting_structure": "a guess, made by putting other elements into another crystal's structure, and relaxing or resizing it with learned potentials"}, "values": {"filled_shells": null, "shares_at_the_fermi_level_percent": null}, "ground_state": {"method": "r²SCAN", "program": "our DFT code", "energy_above_hull_meV_per_atom": 0, "magnetic_order": "antiferromagnetic"}, "notes_on_the_results": {"notes": ["A run for this analysis departs from the ground state's: a moment differs by 0.25 μB. So one of the two isn't converged, or they are in different states. For that reason its figures, which follow, don't count as the crystal's values. Filled states per atom, of the shells that this analysis covers, with their centre, and in brackets their mean energies around the 10% and the 90% mark: In 5s, 1.6 electrons at −5.17 eV (−5.54 to −3.40); In 5p, 3.6 electrons at −0.86 eV (−2.11 to −0.17); Si 3p, 4.0 electrons at −1.78 eV (−3.87 to −0.37). Energies are from the Fermi level, and states are counted down to −17 eV. A shell may have gaps between its marks, and a little weight in a distant band can pull either one far out.", "A run for this analysis departs from the ground state's: a moment differs by 0.25 μB. So one of the two isn't converged, or they are in different states. For that reason its figures, which follow, don't count as the crystal's values. States at the Fermi level, per eV and per atom of each element: Ca 3d 0.238, In 5s 0.003, In 5p 1.037 and Si 3p 0.285. So the states there are 40% Ca 3d, 35% In 5p, 19% Si 3p and 6% in other orbitals. The d shell of Ca is wide enough to take in part of its neighbours' states, so its share can be too high. All the states, of both spins, per eV and atom: 0.371 at the Fermi level. Below it they average 0.630 over 0.3 eV and 0.712 over 1.5 eV, and above it 0.471 and 0.453. Averaged over about 0.1 eV, the curve that gives those means has 0.666 at its own Fermi level, so the figures at the Fermi level depend much on how the states are smeared and sampled. Within 1.5 eV of the Fermi level, and averaged over about 0.1 eV, that density is highest (0.99) at −0.40 eV, and stays above half of that from −1.68 to +0.18 eV, which reaches beyond those 1.5 eV. It is lowest (0.098) at +0.35 eV.", "The remaining notes are on the crystal's structure and ground state.", "DFT often gives a metal weak moments that the real one lacks, so this one's may not be real."]}, "run_times": {"this_property": ["Our DFT code, r²SCAN single point with density of states, 8 runs (32 atoms, 405-point k-mesh for the density of states, spin-polarised): from 2.0 min (75 k-points) to 4.0 min (196 k-points) on 16 vCPUs, summing to 25 min.", "Of these, the runs added for the analysis of the shells (methods run: r²SCAN) used 3.5 vCPU-hours.", "Of these, the runs added for the analysis of the Fermi level (methods run: r²SCAN) used 3.1 vCPU-hours.", "A calculation may also rest on runs that weren't added for it."]}}